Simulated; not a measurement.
{"formula": "Sc12Os3Br16", "space_group": "P-1", "property": "magnetic ground state among collinear orders", "method": {"name": "r²SCAN+rVV10", "program": "dft", "known_error": "On insulators without a U in our tests, it told rightly whether a magnet has a net moment or is an antiferromagnet in 124 of 135, missed measured ordered moments by 0.4 μB on average, and gave an order to 9 of 22 that really have none. Its competing phases and elements may have used any of our builds. Put on one zero, their energies agreed within 0.13 meV per atom in nine of ten, but about one magnetic run in fifty ended in another state."}, "notes": ["The moments are spins alone, and a site's is that within a sphere whose radius is about 0.4 of its atom's shortest bond.", "A label such as Sc1 counts that element's sites, in the structure's order.", "The values with spin–orbit coupling rest on a further run, with no atom moved and the spins started along c. All the others leave it out."], "caution": "Some of these results are doubtful; see the notes after them.", "values": {"magnetic_order": "ferrimagnetic", "kind_of_order_is_decided_in_this_method": false, "net_moment_μB_per_formula_unit": 4.0, "magnetisation_T": 0.054, "site_moments_μB": {"Sc1": 0.13, "Sc2": 0.13, "Sc3": 0.13, "Sc4": 0.14, "Sc5": 0.23, "Sc6": 0.22, "Os2": -0.12}, "with_spin_orbit": {"sizes_of_spin_moments_μB": {"Sc": 0.15}, "net_spin_moment_μB_per_formula_unit": 3.72}, "without_it_on_the_same_k_points": {"sizes_of_spin_moments_μB": {"Sc": 0.16}, "net_spin_moment_μB_per_formula_unit": 4.0}, "list_of_orders": [{"order": "spins opposed in all of the Sc6–Sc6 pairs at 6.12 Å, all of the Sc5–Sc5 pairs at 7.72 Å and all at 7.78 Å", "energy_meV_per_magnetic_atom": -0.2}, {"order": "spins opposed in all of the Sc6–Sc6 pairs at 6.12 Å, none of the Sc5–Sc5 pairs at 7.72 Å and none at 7.78 Å", "energy_meV_per_magnetic_atom": -0.1}, {"order": "spins opposed in none of the Sc6–Sc6 pairs at 6.12 Å, all of the Sc5–Sc5 pairs at 7.72 Å and all at 7.78 Å", "energy_meV_per_magnetic_atom": -0.1}, {"order": "parallel spins on Sc5 and Sc6 with Os2 opposed", "energy_meV_per_magnetic_atom": 0}]}, "structure": {"cell": {"a": 9.005, "b": 10.489, "c": 11.153, "alpha": 116.7, "beta": 102.26, "gamma": 102.1}, "sites": [["Sc", "2i", 0.0729, 0.7445, 0.8446], ["Sc", "2i", 0.1341, 0.0374, 0.8117], ["Sc", "2i", 0.2202, 0.9621, 0.1876], ["Sc", "2i", 0.2816, 0.2562, 0.1549], ["Sc", "2i", 0.3974, 0.843, 0.7531], ["Sc", "2i", 0.4543, 0.7902, 0.0231], ["Os", "1a", 0, 0, 0], ["Os", "2i", 0.3379, 1.0002, 0.9987], ["Br", "2i", 0.0687, 0.7439, 0.5962], ["Br", "2i", 0.0767, 0.9125, 0.3548], ["Br", "2i", 0.1655, 0.6548, 0.0351], ["Br", "2i", 0.2003, 0.499, 0.2964], ["Br", "2i", 0.3151, 0.3428, 0.9569], ["Br", "2i", 0.3313, 0.5682, 0.7374], ["Br", "2i", 0.4034, 0.2572, 0.4036], ["Br", "2i", 0.4466, 0.0639, 0.6836]], "relaxed_in": "r²SCAN+rVV10", "starting_structure": "a guess, made by putting other elements into another crystal's structure, and relaxing or resizing it with learned potentials"}, "ground_state": {"method": "r²SCAN+rVV10", "program": "dft", "energy_above_hull_meV_per_atom": 32}, "notes_on_the_results": {"notes": ["By their coarse meshes of k-points, the list's energies can be several meV off.", "The magnetic order is undecided, since the lowest states are too close to rank with confidence. One of them has opposed spins and no net moment, and the values are for another. Spins are opposed in all of the Os2–Sc4 pairs at 2.69 Å and in all of the Os2–Sc3 pairs at 2.69 Å.", "No state is clearly lower than this one, of those found from 34 collinear starts. The list's distances and energies, per magnetic atom, are from rougher runs with fewer k-points, on the structure relaxed from parallel spins. With the full k-points, and relaxed only where that promised a gain, the best other state lies 0.2 meV per magnetic atom lower. That is so slight that the state that parallel spins led to is shown by convention. In the rougher runs, an opposed order at +0.1 meV per magnetic atom has a gap in r²SCAN+rVV10 that is 0.08 eV wider than parallel spins'. The list leaves out further states, from +0.1 up. The atoms that count as magnetic here are all of the Sc and 2/3 of the Os.", "The ground state's band edges weren't searched for again with spin–orbit coupling, so its gap with that may be too wide.", "In r²SCAN+rVV10, a gap as narrow as this crystal's is often half the real one, or less."]}}